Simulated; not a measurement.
{"formula": "Gd2ZnO4", "space_group": "C2/m", "property": "altermagnetism and spin splitting", "method": {"name": "r²SCAN", "program": "dft", "known_error": "Its classing of a given order agreed with a second analysis for all 137 antiferromagnets in our tests, so it is as sure as the calculated order and structure."}, "notes": ["These values belong to the calculated collinear order, which may well not be the real one, and another order would have others.", "The remaining notes are on the crystal's structure and ground state.", "The gap in r²SCAN is typically 20 to 30% too narrow, by our tests.", "r²SCAN can choose the wrong magnetic order, or give one to a crystal that really has none."], "caution": "The crystal's structure or ground state is in some doubt; see the notes after the results.", "values": {"is_altermagnet": false, "largest_spin_moment_within_a_sphere_μB": 6.85}, "structure": {"cell": {"a": 13.507, "b": 3.605, "c": 9.823, "beta": 120.53}, "sites": [["Gd", "4i", 0.1136, 0, 0.4515], ["Gd", "4i", 0.3444, 0, 0.1867], ["Zn", "4i", 0.3458, 0, 0.7865], ["O", "4i", 0.0796, 0, 0.6546], ["O", "4i", 0.2551, 0, 0.3655], ["O", "4i", 0.2966, 0, 0.9298], ["O", "4i", 0.4525, 0, 0.7212]], "relaxed_in": "r²SCAN", "starting_structure": "a guess, made by putting other elements into another crystal's structure, and relaxing or resizing it with learned potentials"}, "ground_state": {"method": "r²SCAN", "program": "dft", "energy_above_hull_meV_per_atom": 53, "magnetic_order": "antiferromagnetic", "kind_of_order_is_decided_in_this_method": false}, "notes_on_the_results": {"notes": ["In the calculated order, spins are parallel out to 3.65 Å, and opposed in all of the Gd1–Gd2 pairs at 3.69 Å and in all of the Gd2–Gd2 pairs at 3.70 Å. An element's sites are numbered as they come in the structure. The real crystal's pattern can be another.", "It isn't an altermagnet, since a translation takes one spin's atoms to the other's, which makes the two spins' bands the same at every k-point. None of the orders that were searched is one.", "The remaining notes are on the crystal's structure and ground state.", "The magnetic order is undecided, since the lowest states are too close to rank with confidence."]}}